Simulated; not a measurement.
{"series": "Thermal ALD on β-Mo₂N(001) with H2 and then NH3", "what_changes": "the metal's precursor", "about": "These values are gathered from the members' own records, and the series may have further members that aren't given here. A pair of members is compared in the methods that have both. The methods disagree on it if two put it in opposite orders, each by more than any stated margin, and it's otherwise too close to tell if one is within that margin. Signs are counted likewise. A percentage is null where the mean size is within the margin. Agreement between methods doesn't show that they're right.", "quantities": [{"quantity": "the lowest temperature at which the precursor by itself goes on depositing its metal, or a carbide, nitride, oxide or phosphide of it, in K", "methods_and_checks": ["Our own mean-field simulations of thermal ALD on one face of the film, every 25 °C from 50 to 650 °C, with rate constants from plane-wave DFT: rev-vdW-DF2's structures and vibrations, and each functional's single points. Doses are 10 Pa of the precursor for 2 s and 100 Pa of each co-reactant for 10 s. optB88-vdW is close kin to rev-vdW-DF2, and RPBE has no dispersion, which can give a molecule a false barrier to landing. The model has only the film's own surface and buries free carbon only where a quantity says so, so it can miss the decomposition that ends a real window. It assumes that by-products never return, so that an uphill cycle can run, that a dose of Si or B limits itself, and that just one layer of a compound film can react in a cycle, and mixes freely. It also assumes that H and a co-reactant's own species don't crowd the precursor's, though in DFT's layers they do. Many windows rest on that, so a note gives rev-vdW-DF2's value with shared crowding where it differs. Each cycle has its own list of steps, whose choice can change a carbon-bearing precursor's growth hundreds of times, and decide whether there is any. A full layer can jam, since a step's products need their whole size in it, which can give a false lack of growth. Growth can be very sensitive to those sizes: making one residue 7% smaller cut one cycle's a hundredfold, and giving fragments that differ only in H their own sizes, in place of one, moved some onsets by over 200 K, in several functionals alike. Growth counts as the film's where it's near its composition, the precursor doesn't go on depositing with its residues, and no one foreign solid stays favoured, with over one atom a nm² of its foreign elements on the face, through all the doses (in unlimited growth, the precursor's) of the last cycle, or of most of the last ones where they swing. One usually is after some dose, so a real film may be impure. Growth doesn't count as self-limited where a longer dose of the precursor, or of a co-reactant with Al or Zn, was found to raise the deposit steeply, to several layers. All four functionals put every checked deposition from a halide, a carbonyl or RuO4 too far uphill, by about half of its enthalpy's mean size, so a lack of growth, or etching, may be false even where they agree. This model missed our pass mark against published processes (70% of each outcome right, and temperatures within 50 K, better than guessing their median and 75% in order). So did an earlier version, whose cases guided its changes. It ran at its own doses, on flat faces, and is fitted to no case, but wasn't built blind to any. Growth counted, self-limited or not, at any temperature that the paper tried, unless one foreign solid stayed favoured. The figures are rev-vdW-DF2's. Its new cases are too few for a pass. Of 6 processes that grew the metal, it grew it in 3, but all of those are just old cases with one more dose. In 6 that grew an oxide or a nitride, it grew no metal, but nothing else either. For 7 precursors, its temperatures of decomposition were a mean 219 K from the published ones (42% of the absolute temperature; +162 K with its sign), or 120 K (23%; +40 K) if their carbon can become graphite, against 85 K for guessing their median. Many of the published ones are only upper bounds, and one is disputed. On the old cases, which are no test of the changes, it grew the metal in 19 of the 24 that did (RPBE in 4, and rev-vdW-DF2 in 2 if every adsorbate crowds every other), and wrongly in 3 of the 11 that didn't. It was off by 78 K (16%; +58 K) in 18 lowest reported temperatures of growth, against 47 K for guessing, and by 267 K (50%; +255 K) in 8 of decomposition, or 126 K (24%; +37 K) with graphite, against 86 K. Temperatures outside 50 to 650 °C count as those ends, and without graphite 9 of the 15 precursors didn't decompose below 650 °C. Most of the processes that grew the metal burn the ligands of Ru, Rh or Ir, and none confirms the model's growth from a chloride, or of a silicide or an aluminide. The model also missed our pass mark on published processes for Co, Cu, Ni, Pt, W and four nitrides, with no silicide or aluminide among them. They were listed beforehand, but the model was then changed after runs on closely related cycles, and a few weren't calculated. In rev-vdW-DF2 it grew the metal in 13 of 15 that did (7 if every adsorbate crowds every other, and 4 in RPBE), though two of those were only a Cu precursor's own decomposition. The count stayed at 13 until more of nitrogen's steps were added, which made it 14, but that came after these results had been seen, so the gain is no test. It grew the metal in just 2 of 12 more that had been set aside as poorer tests. It grew a conducting nitride in 2 of 10 that did, and only from 450 °C. Of 28 that gave an oxide, another nitride or nothing, it wrongly grew the conductor in 11 (4 with that crowding), and nothing in 14. With O₂ or O₃ as the only co-reactant, all 12 processes of Co, Cu, Ni and W really gave oxides, but it gave the metal in 7. It was off by a mean 122 K (23% of the absolute temperature; +89 K with its sign) in 11 lowest reported temperatures of growth, most of all on the nitrides, against 79 K for guessing their median. In 11 temperatures of decomposition, many only bounds and none on Cu or Ni, it was off by 264 K (51%; +264 K), or 135 K (26%; +84 K) with graphite, against 66 K. Those figures count as 650 °C the 2 that didn't grow below that, and the 7 that didn't decompose (1 with graphite)."], "members": [{"member": "Mo((CH3)3CN)2(N(CH3)2)2", "note": "No temperature can be given in rev-vdW-DF2, r²SCAN+rVV10, optB88-vdW and RPBE. On a nitride the model has only some of the states through which a real cycle may run, and the metal has to lose its halogens and organic ligands before it joins the film. That can decide the outcome, so a lack of growth may be false. The precursor's carbon has no sink in the model's main runs, so any that stays shuts the face, and limits the growth by assumption. A lack of deposition by the precursor alone, or a window's upper end, is therefore no sign that it's stable. In the other limit, if its carbon can also become graphite with no barrier, which may be too easy, the precursor alone first goes on depositing at 425 °C in rev-vdW-DF2. Only bare C atoms and chains become graphite, so any other fragments can jam the face, and delay that by over 100 K. Near or below the simulated amounts of C* and N*, DFT's layers rebuild the face or react, so their saturation is unsure, and a real face may go on reacting."}, {"member": "Mo(C6H6)2", "note": "No temperature can be given in rev-vdW-DF2, r²SCAN+rVV10, optB88-vdW and RPBE. On a nitride the model has only some of the states through which a real cycle may run, and the metal has to lose its halogens and organic ligands before it joins the film. That can decide the outcome, so a lack of growth may be false. The precursor's carbon has no sink in the model's main runs, so any that stays shuts the face, and limits the growth by assumption. A lack of deposition by the precursor alone, or a window's upper end, is therefore no sign that it's stable. In the other limit, if its carbon can also become graphite with no barrier, which may be too easy, the precursor alone first goes on depositing at 350 °C in rev-vdW-DF2. Only bare C atoms and chains become graphite, so any other fragments can jam the face, and delay that by over 100 K. Near or below the simulated amounts of C*, DFT's layers rebuild the face or react, so their saturation is unsure, and a real face may go on reacting."}, {"member": "Mo(CO)6", "note": "With shared crowding, 473 K. On a nitride the model has only some of the states through which a real cycle may run, and the metal has to lose its halogens and organic ligands before it joins the film. That can decide the outcome, so a lack of growth may be false. Any metal from the precursor by itself grows at this compound face's rates, though it would soon cover the face, so such growth may be false. The precursor's carbon has no sink in the model's main runs, so any that stays shuts the face, and limits the growth by assumption. A lack of deposition by the precursor alone, or a window's upper end, is therefore no sign that it's stable. In the other limit, if its carbon can also become graphite with no barrier, which may be too easy, the precursor alone first goes on depositing at 225 °C in rev-vdW-DF2. Only bare C atoms and chains become graphite, so any other fragments can jam the face, and delay that by over 100 K.", "rev-vdW-DF2": 523.0, "r²SCAN+rVV10": 523.0, "optB88-vdW": 448.0, "RPBE": 423.0}, {"member": "Mo(N(CH3)2)4", "note": "No temperature can be given in rev-vdW-DF2, r²SCAN+rVV10, optB88-vdW and RPBE. With shared crowding, 448 K. On a nitride the model has only some of the states through which a real cycle may run, and the metal has to lose its halogens and organic ligands before it joins the film. That can decide the outcome, so a lack of growth may be false. The precursor's carbon has no sink in the model's main runs, so any that stays shuts the face, and limits the growth by assumption. A lack of deposition by the precursor alone, or a window's upper end, is therefore no sign that it's stable. In the other limit, if its carbon can also become graphite with no barrier, which may be too easy, the precursor alone first goes on depositing at 300 °C in rev-vdW-DF2. Only bare C atoms and chains become graphite, so any other fragments can jam the face, and delay that by over 100 K. Near or below the simulated amounts of C* and N*, DFT's layers rebuild the face or react, so their saturation is unsure, and a real face may go on reacting."}, {"member": "Mo(PF3)6", "note": "None up to 923 K in rev-vdW-DF2, r²SCAN+rVV10, optB88-vdW and RPBE. On a nitride the model has only some of the states through which a real cycle may run, and the metal has to lose its halogens and organic ligands before it joins the film. That can decide the outcome, so a lack of growth may be false."}, {"member": "MoBr4", "note": "None up to 923 K in RPBE. On a nitride the model has only some of the states through which a real cycle may run, and the metal has to lose its halogens and organic ligands before it joins the film. That can decide the outcome, so a lack of growth may be false. Any metal from the precursor by itself grows at this compound face's rates, though it would soon cover the face, so such growth may be false.", "rev-vdW-DF2": 623.0, "r²SCAN+rVV10": 748.0, "optB88-vdW": 648.0}, {"member": "MoCl4", "note": "None up to 923 K in rev-vdW-DF2, r²SCAN+rVV10, optB88-vdW and RPBE. On a nitride the model has only some of the states through which a real cycle may run, and the metal has to lose its halogens and organic ligands before it joins the film. That can decide the outcome, so a lack of growth may be false."}, {"member": "MoCl5", "note": "None up to 923 K in rev-vdW-DF2, r²SCAN+rVV10, optB88-vdW and RPBE. On a nitride the model has only some of the states through which a real cycle may run, and the metal has to lose its halogens and organic ligands before it joins the film. That can decide the outcome, so a lack of growth may be false."}, {"member": "MoF5", "note": "None up to 923 K in r²SCAN+rVV10, optB88-vdW and RPBE. On a nitride the model has only some of the states through which a real cycle may run, and the metal has to lose its halogens and organic ligands before it joins the film. That can decide the outcome, so a lack of growth may be false. Any metal from the precursor by itself grows at this compound face's rates, though it would soon cover the face, so such growth may be false. MoF4 leaves as fast as its vapour pressure in the model allows at 225 to 300 °C in r²SCAN+rVV10; 200 to 250 °C in optB88-vdW. That rate is an upper bound, and the pressure can be several powers of ten off, so any etching, onset or end of growth there is unsure.", "rev-vdW-DF2": 873.0}, {"member": "MoF6", "note": "None up to 923 K in rev-vdW-DF2, r²SCAN+rVV10, optB88-vdW and RPBE. On a nitride the model has only some of the states through which a real cycle may run, and the metal has to lose its halogens and organic ligands before it joins the film. That can decide the outcome, so a lack of growth may be false."}, {"member": "MoH2Cp2", "note": "No temperature can be given in rev-vdW-DF2, r²SCAN+rVV10, optB88-vdW and RPBE. On a nitride the model has only some of the states through which a real cycle may run, and the metal has to lose its halogens and organic ligands before it joins the film. That can decide the outcome, so a lack of growth may be false. As the precursor lands, a ligand already lets go of much of its hold on the metal, so its binding includes that, and its first barriers aren't those of the whole molecule. Whether a search finds such a form is partly chance, and can make similar precursors' binding differ by over 2 eV. The precursor's carbon has no sink in the model's main runs, so any that stays shuts the face, and limits the growth by assumption. A lack of deposition by the precursor alone, or a window's upper end, is therefore no sign that it's stable. In the other limit, if its carbon can also become graphite with no barrier, which may be too easy, the precursor alone first goes on depositing at 300 °C in rev-vdW-DF2. Only bare C atoms and chains become graphite, so any other fragments can jam the face, and delay that by over 100 K."}, {"member": "MoI4", "note": "On a nitride the model has only some of the states through which a real cycle may run, and the metal has to lose its halogens and organic ligands before it joins the film. That can decide the outcome, so a lack of growth may be false. Any metal from the precursor by itself grows at this compound face's rates, though it would soon cover the face, so such growth may be false. MoI3 leaves as fast as its vapour pressure in the model allows at 400 to 450 °C in rev-vdW-DF2; 425 to 550 °C in r²SCAN+rVV10; 425 to 475 °C in optB88-vdW. That rate is an upper bound, and the pressure can be several powers of ten off, so any etching, onset or end of growth there is unsure. In rev-vdW-DF2 MoI4's dose is over 10,000 times its vapour pressure at 50 to 75 °C, so it would probably just condense there. The model doesn't let it, so any growth there may be false.", "rev-vdW-DF2": 573.0, "r²SCAN+rVV10": 673.0, "optB88-vdW": 598.0, "RPBE": 598.0}, {"member": "MoO2Br2", "note": "None up to 923 K in rev-vdW-DF2, r²SCAN+rVV10, optB88-vdW and RPBE. With shared crowding, 698 K. On a nitride the model has only some of the states through which a real cycle may run, and the metal has to lose its halogens and organic ligands before it joins the film. That can decide the outcome, so a lack of growth may be false. MoO2Br or MoOBr2 leaves as fast as its vapour pressure in the model allows at 475 °C in rev-vdW-DF2; 375 and 500 to 550 °C in r²SCAN+rVV10; 500 to 525 °C in optB88-vdW. That rate is an upper bound, and the pressure can be several powers of ten off, so any etching, onset or end of growth there is unsure."}, {"member": "MoO2Cl2", "note": "None up to 923 K in rev-vdW-DF2, r²SCAN+rVV10, optB88-vdW and RPBE. On a nitride the model has only some of the states through which a real cycle may run, and the metal has to lose its halogens and organic ligands before it joins the film. That can decide the outcome, so a lack of growth may be false. MoO2Cl or MoOCl2 leaves as fast as its vapour pressure in the model allows at 450 °C in rev-vdW-DF2; 350 and 500 to 525 °C in r²SCAN+rVV10; 350 and 475 to 525 °C in optB88-vdW. That rate is an upper bound, and the pressure can be several powers of ten off, so any etching, onset or end of growth there is unsure."}, {"member": "MoOCl4", "note": "None up to 923 K in rev-vdW-DF2, r²SCAN+rVV10, optB88-vdW and RPBE. On a nitride the model has only some of the states through which a real cycle may run, and the metal has to lose its halogens and organic ligands before it joins the film. That can decide the outcome, so a lack of growth may be false."}], "agreement": {"margin": 25.0, "all methods but RPBE": {"on_each_member's_sign": {"agree": 3, "disagree": 0}, "on_each_pair's_order": {"agree": 3, "disagree": 0}}, "all methods": {"on_each_member's_sign": {"agree": 3, "disagree": 0}, "on_each_pair's_order": {"agree": 3, "disagree": 0}}, "r²SCAN+rVV10 against rev-vdW-DF2": {"on_each_member's_sign": {"agree": 3, "disagree": 0}, "on_each_pair's_order": {"agree": 3, "disagree": 0}, "mean_difference": 75.0, "mean_absolute_difference_as_percent_of_the_mean_size": 13.1, "mean_absolute_difference_in_changes_between_members_as_percent_of_their_mean_size": 125.0}, "optB88-vdW against rev-vdW-DF2": {"on_each_member's_sign": {"agree": 3, "disagree": 0}, "on_each_pair's_order": {"agree": 3, "disagree": 0}, "mean_difference": -8.33, "mean_absolute_difference_as_percent_of_the_mean_size": 7.3, "mean_absolute_difference_in_changes_between_members_as_percent_of_their_mean_size": 100.0}, "RPBE against rev-vdW-DF2": {"on_each_member's_sign": {"agree": 2, "disagree": 0}, "on_each_pair's_order": {"agree": 1, "disagree": 0}, "mean_difference": -37.5, "mean_absolute_difference_as_percent_of_the_mean_size": 11.4, "mean_absolute_difference_in_changes_between_members_as_percent_of_their_mean_size": 250.0}}}, {"quantity": "the lowest temperature at which one dose of the precursor by itself leaves a C atom a nm² in broken ligands, in K", "methods_and_checks": ["Our own mean-field simulations of thermal ALD on one face of the film, every 25 °C from 50 to 650 °C, with rate constants from plane-wave DFT: rev-vdW-DF2's structures and vibrations, and each functional's single points. Doses are 10 Pa of the precursor for 2 s and 100 Pa of each co-reactant for 10 s. optB88-vdW is close kin to rev-vdW-DF2, and RPBE has no dispersion, which can give a molecule a false barrier to landing. The model has only the film's own surface and buries free carbon only where a quantity says so, so it can miss the decomposition that ends a real window. It assumes that by-products never return, so that an uphill cycle can run, that a dose of Si or B limits itself, and that just one layer of a compound film can react in a cycle, and mixes freely. It also assumes that H and a co-reactant's own species don't crowd the precursor's, though in DFT's layers they do. Many windows rest on that, so a note gives rev-vdW-DF2's value with shared crowding where it differs. Each cycle has its own list of steps, whose choice can change a carbon-bearing precursor's growth hundreds of times, and decide whether there is any. A full layer can jam, since a step's products need their whole size in it, which can give a false lack of growth. Growth can be very sensitive to those sizes: making one residue 7% smaller cut one cycle's a hundredfold, and giving fragments that differ only in H their own sizes, in place of one, moved some onsets by over 200 K, in several functionals alike. Growth counts as the film's where it's near its composition, the precursor doesn't go on depositing with its residues, and no one foreign solid stays favoured, with over one atom a nm² of its foreign elements on the face, through all the doses (in unlimited growth, the precursor's) of the last cycle, or of most of the last ones where they swing. One usually is after some dose, so a real film may be impure. Growth doesn't count as self-limited where a longer dose of the precursor, or of a co-reactant with Al or Zn, was found to raise the deposit steeply, to several layers. All four functionals put every checked deposition from a halide, a carbonyl or RuO4 too far uphill, by about half of its enthalpy's mean size, so a lack of growth, or etching, may be false even where they agree. This model missed our pass mark against published processes (70% of each outcome right, and temperatures within 50 K, better than guessing their median and 75% in order). So did an earlier version, whose cases guided its changes. It ran at its own doses, on flat faces, and is fitted to no case, but wasn't built blind to any. Growth counted, self-limited or not, at any temperature that the paper tried, unless one foreign solid stayed favoured. The figures are rev-vdW-DF2's. Its new cases are too few for a pass. Of 6 processes that grew the metal, it grew it in 3, but all of those are just old cases with one more dose. In 6 that grew an oxide or a nitride, it grew no metal, but nothing else either. For 7 precursors, its temperatures of decomposition were a mean 219 K from the published ones (42% of the absolute temperature; +162 K with its sign), or 120 K (23%; +40 K) if their carbon can become graphite, against 85 K for guessing their median. Many of the published ones are only upper bounds, and one is disputed. On the old cases, which are no test of the changes, it grew the metal in 19 of the 24 that did (RPBE in 4, and rev-vdW-DF2 in 2 if every adsorbate crowds every other), and wrongly in 3 of the 11 that didn't. It was off by 78 K (16%; +58 K) in 18 lowest reported temperatures of growth, against 47 K for guessing, and by 267 K (50%; +255 K) in 8 of decomposition, or 126 K (24%; +37 K) with graphite, against 86 K. Temperatures outside 50 to 650 °C count as those ends, and without graphite 9 of the 15 precursors didn't decompose below 650 °C. Most of the processes that grew the metal burn the ligands of Ru, Rh or Ir, and none confirms the model's growth from a chloride, or of a silicide or an aluminide. The model also missed our pass mark on published processes for Co, Cu, Ni, Pt, W and four nitrides, with no silicide or aluminide among them. They were listed beforehand, but the model was then changed after runs on closely related cycles, and a few weren't calculated. In rev-vdW-DF2 it grew the metal in 13 of 15 that did (7 if every adsorbate crowds every other, and 4 in RPBE), though two of those were only a Cu precursor's own decomposition. The count stayed at 13 until more of nitrogen's steps were added, which made it 14, but that came after these results had been seen, so the gain is no test. It grew the metal in just 2 of 12 more that had been set aside as poorer tests. It grew a conducting nitride in 2 of 10 that did, and only from 450 °C. Of 28 that gave an oxide, another nitride or nothing, it wrongly grew the conductor in 11 (4 with that crowding), and nothing in 14. With O₂ or O₃ as the only co-reactant, all 12 processes of Co, Cu, Ni and W really gave oxides, but it gave the metal in 7. It was off by a mean 122 K (23% of the absolute temperature; +89 K with its sign) in 11 lowest reported temperatures of growth, most of all on the nitrides, against 79 K for guessing their median. In 11 temperatures of decomposition, many only bounds and none on Cu or Ni, it was off by 264 K (51%; +264 K), or 135 K (26%; +84 K) with graphite, against 66 K. Those figures count as 650 °C the 2 that didn't grow below that, and the 7 that didn't decompose (1 with graphite)."], "members": [{"member": "Mo((CH3)3CN)2(N(CH3)2)2", "note": "None up to 923 K in RPBE. Perhaps lower in rev-vdW-DF2, r²SCAN+rVV10 and optB88-vdW. On a nitride the model has only some of the states through which a real cycle may run, and the metal has to lose its halogens and organic ligands before it joins the film. That can decide the outcome, so a lack of growth may be false. The precursor's carbon has no sink in the model's main runs, so any that stays shuts the face, and limits the growth by assumption. A lack of deposition by the precursor alone, or a window's upper end, is therefore no sign that it's stable. In the other limit, if its carbon can also become graphite with no barrier, which may be too easy, the precursor alone first goes on depositing at 425 °C in rev-vdW-DF2. Only bare C atoms and chains become graphite, so any other fragments can jam the face, and delay that by over 100 K. Near or below the simulated amounts of C* and N*, DFT's layers rebuild the face or react, so their saturation is unsure, and a real face may go on reacting.", "rev-vdW-DF2": 323.0, "r²SCAN+rVV10": 323.0, "optB88-vdW": 323.0}, {"member": "Mo(C6H6)2", "note": "None up to 923 K in RPBE. Perhaps lower in rev-vdW-DF2, r²SCAN+rVV10 and optB88-vdW. On a nitride the model has only some of the states through which a real cycle may run, and the metal has to lose its halogens and organic ligands before it joins the film. That can decide the outcome, so a lack of growth may be false. The precursor's carbon has no sink in the model's main runs, so any that stays shuts the face, and limits the growth by assumption. A lack of deposition by the precursor alone, or a window's upper end, is therefore no sign that it's stable. In the other limit, if its carbon can also become graphite with no barrier, which may be too easy, the precursor alone first goes on depositing at 350 °C in rev-vdW-DF2. Only bare C atoms and chains become graphite, so any other fragments can jam the face, and delay that by over 100 K. Near or below the simulated amounts of C*, DFT's layers rebuild the face or react, so their saturation is unsure, and a real face may go on reacting.", "rev-vdW-DF2": 323.0, "r²SCAN+rVV10": 323.0, "optB88-vdW": 323.0}, {"member": "Mo(CO)6", "note": "With shared crowding, 748 K. On a nitride the model has only some of the states through which a real cycle may run, and the metal has to lose its halogens and organic ligands before it joins the film. That can decide the outcome, so a lack of growth may be false. Any metal from the precursor by itself grows at this compound face's rates, though it would soon cover the face, so such growth may be false. The precursor's carbon has no sink in the model's main runs, so any that stays shuts the face, and limits the growth by assumption. A lack of deposition by the precursor alone, or a window's upper end, is therefore no sign that it's stable. In the other limit, if its carbon can also become graphite with no barrier, which may be too easy, the precursor alone first goes on depositing at 225 °C in rev-vdW-DF2. Only bare C atoms and chains become graphite, so any other fragments can jam the face, and delay that by over 100 K.", "rev-vdW-DF2": 498.0, "r²SCAN+rVV10": 523.0, "optB88-vdW": 448.0, "RPBE": 548.0}, {"member": "Mo(N(CH3)2)4", "note": "Perhaps lower in rev-vdW-DF2, r²SCAN+rVV10, optB88-vdW and RPBE. On a nitride the model has only some of the states through which a real cycle may run, and the metal has to lose its halogens and organic ligands before it joins the film. That can decide the outcome, so a lack of growth may be false. The precursor's carbon has no sink in the model's main runs, so any that stays shuts the face, and limits the growth by assumption. A lack of deposition by the precursor alone, or a window's upper end, is therefore no sign that it's stable. In the other limit, if its carbon can also become graphite with no barrier, which may be too easy, the precursor alone first goes on depositing at 300 °C in rev-vdW-DF2. Only bare C atoms and chains become graphite, so any other fragments can jam the face, and delay that by over 100 K. Near or below the simulated amounts of C* and N*, DFT's layers rebuild the face or react, so their saturation is unsure, and a real face may go on reacting.", "rev-vdW-DF2": 323.0, "r²SCAN+rVV10": 323.0, "optB88-vdW": 323.0, "RPBE": 323.0}, {"member": "MoH2Cp2", "note": "Perhaps lower in rev-vdW-DF2, r²SCAN+rVV10, optB88-vdW and RPBE. On a nitride the model has only some of the states through which a real cycle may run, and the metal has to lose its halogens and organic ligands before it joins the film. That can decide the outcome, so a lack of growth may be false. As the precursor lands, a ligand already lets go of much of its hold on the metal, so its binding includes that, and its first barriers aren't those of the whole molecule. Whether a search finds such a form is partly chance, and can make similar precursors' binding differ by over 2 eV. The precursor's carbon has no sink in the model's main runs, so any that stays shuts the face, and limits the growth by assumption. A lack of deposition by the precursor alone, or a window's upper end, is therefore no sign that it's stable. In the other limit, if its carbon can also become graphite with no barrier, which may be too easy, the precursor alone first goes on depositing at 300 °C in rev-vdW-DF2. Only bare C atoms and chains become graphite, so any other fragments can jam the face, and delay that by over 100 K.", "rev-vdW-DF2": 323.0, "r²SCAN+rVV10": 323.0, "optB88-vdW": 323.0, "RPBE": 323.0}], "agreement": {"margin": 25.0, "all methods but RPBE": {"on_each_member's_sign": {"agree": 5, "disagree": 0}, "on_each_pair's_order": {"agree": 4, "disagree": 0, "too_close_to_tell": 6}}, "all methods": {"on_each_member's_sign": {"agree": 5, "disagree": 0}, "on_each_pair's_order": {"agree": 4, "disagree": 0, "too_close_to_tell": 6}}, "r²SCAN+rVV10 against rev-vdW-DF2": {"on_each_member's_sign": {"agree": 5, "disagree": 0}, "on_each_pair's_order": {"agree": 4, "disagree": 0, "too_close_to_tell": 6}, "mean_difference": 5.0, "mean_absolute_difference_as_percent_of_the_mean_size": 1.4, "mean_absolute_difference_in_changes_between_members_as_percent_of_their_mean_size": 14.3}, "optB88-vdW against rev-vdW-DF2": {"on_each_member's_sign": {"agree": 5, "disagree": 0}, "on_each_pair's_order": {"agree": 4, "disagree": 0, "too_close_to_tell": 6}, "mean_difference": -10.0, "mean_absolute_difference_as_percent_of_the_mean_size": 2.8, "mean_absolute_difference_in_changes_between_members_as_percent_of_their_mean_size": 28.6}, "RPBE against rev-vdW-DF2": {"on_each_member's_sign": {"agree": 3, "disagree": 0}, "on_each_pair's_order": {"agree": 2, "disagree": 0, "too_close_to_tell": 1}, "mean_difference": 16.7, "mean_absolute_difference_as_percent_of_the_mean_size": 4.4, "mean_absolute_difference_in_changes_between_members_as_percent_of_their_mean_size": 28.6}}}, {"quantity": "the lowest temperature at which the precursor by itself goes on depositing if its carbon can also become graphite with no barrier, in K", "methods_and_checks": ["Our own mean-field simulations of thermal ALD on one face of the film, every 25 °C from 50 to 650 °C, with rate constants from plane-wave DFT: rev-vdW-DF2's structures and vibrations, and each functional's single points. Doses are 10 Pa of the precursor for 2 s and 100 Pa of each co-reactant for 10 s. optB88-vdW is close kin to rev-vdW-DF2, and RPBE has no dispersion, which can give a molecule a false barrier to landing. The model has only the film's own surface and buries free carbon only where a quantity says so, so it can miss the decomposition that ends a real window. It assumes that by-products never return, so that an uphill cycle can run, that a dose of Si or B limits itself, and that just one layer of a compound film can react in a cycle, and mixes freely. It also assumes that H and a co-reactant's own species don't crowd the precursor's, though in DFT's layers they do. Many windows rest on that, so a note gives rev-vdW-DF2's value with shared crowding where it differs. Each cycle has its own list of steps, whose choice can change a carbon-bearing precursor's growth hundreds of times, and decide whether there is any. A full layer can jam, since a step's products need their whole size in it, which can give a false lack of growth. Growth can be very sensitive to those sizes: making one residue 7% smaller cut one cycle's a hundredfold, and giving fragments that differ only in H their own sizes, in place of one, moved some onsets by over 200 K, in several functionals alike. Growth counts as the film's where it's near its composition, the precursor doesn't go on depositing with its residues, and no one foreign solid stays favoured, with over one atom a nm² of its foreign elements on the face, through all the doses (in unlimited growth, the precursor's) of the last cycle, or of most of the last ones where they swing. One usually is after some dose, so a real film may be impure. Growth doesn't count as self-limited where a longer dose of the precursor, or of a co-reactant with Al or Zn, was found to raise the deposit steeply, to several layers. All four functionals put every checked deposition from a halide, a carbonyl or RuO4 too far uphill, by about half of its enthalpy's mean size, so a lack of growth, or etching, may be false even where they agree. This model missed our pass mark against published processes (70% of each outcome right, and temperatures within 50 K, better than guessing their median and 75% in order). So did an earlier version, whose cases guided its changes. It ran at its own doses, on flat faces, and is fitted to no case, but wasn't built blind to any. Growth counted, self-limited or not, at any temperature that the paper tried, unless one foreign solid stayed favoured. The figures are rev-vdW-DF2's. Its new cases are too few for a pass. Of 6 processes that grew the metal, it grew it in 3, but all of those are just old cases with one more dose. In 6 that grew an oxide or a nitride, it grew no metal, but nothing else either. For 7 precursors, its temperatures of decomposition were a mean 219 K from the published ones (42% of the absolute temperature; +162 K with its sign), or 120 K (23%; +40 K) if their carbon can become graphite, against 85 K for guessing their median. Many of the published ones are only upper bounds, and one is disputed. On the old cases, which are no test of the changes, it grew the metal in 19 of the 24 that did (RPBE in 4, and rev-vdW-DF2 in 2 if every adsorbate crowds every other), and wrongly in 3 of the 11 that didn't. It was off by 78 K (16%; +58 K) in 18 lowest reported temperatures of growth, against 47 K for guessing, and by 267 K (50%; +255 K) in 8 of decomposition, or 126 K (24%; +37 K) with graphite, against 86 K. Temperatures outside 50 to 650 °C count as those ends, and without graphite 9 of the 15 precursors didn't decompose below 650 °C. Most of the processes that grew the metal burn the ligands of Ru, Rh or Ir, and none confirms the model's growth from a chloride, or of a silicide or an aluminide. The model also missed our pass mark on published processes for Co, Cu, Ni, Pt, W and four nitrides, with no silicide or aluminide among them. They were listed beforehand, but the model was then changed after runs on closely related cycles, and a few weren't calculated. In rev-vdW-DF2 it grew the metal in 13 of 15 that did (7 if every adsorbate crowds every other, and 4 in RPBE), though two of those were only a Cu precursor's own decomposition. The count stayed at 13 until more of nitrogen's steps were added, which made it 14, but that came after these results had been seen, so the gain is no test. It grew the metal in just 2 of 12 more that had been set aside as poorer tests. It grew a conducting nitride in 2 of 10 that did, and only from 450 °C. Of 28 that gave an oxide, another nitride or nothing, it wrongly grew the conductor in 11 (4 with that crowding), and nothing in 14. With O₂ or O₃ as the only co-reactant, all 12 processes of Co, Cu, Ni and W really gave oxides, but it gave the metal in 7. It was off by a mean 122 K (23% of the absolute temperature; +89 K with its sign) in 11 lowest reported temperatures of growth, most of all on the nitrides, against 79 K for guessing their median. In 11 temperatures of decomposition, many only bounds and none on Cu or Ni, it was off by 264 K (51%; +264 K), or 135 K (26%; +84 K) with graphite, against 66 K. Those figures count as 650 °C the 2 that didn't grow below that, and the 7 that didn't decompose (1 with graphite)."], "members": [{"member": "Mo((CH3)3CN)2(N(CH3)2)2", "note": "No temperature can be given in RPBE. With shared crowding, 873 K. On a nitride the model has only some of the states through which a real cycle may run, and the metal has to lose its halogens and organic ligands before it joins the film. That can decide the outcome, so a lack of growth may be false. The precursor's carbon has no sink in the model's main runs, so any that stays shuts the face, and limits the growth by assumption. A lack of deposition by the precursor alone, or a window's upper end, is therefore no sign that it's stable. In the other limit, if its carbon can also become graphite with no barrier, which may be too easy, the precursor alone first goes on depositing at 425 °C in rev-vdW-DF2. Only bare C atoms and chains become graphite, so any other fragments can jam the face, and delay that by over 100 K. Near or below the simulated amounts of C* and N*, DFT's layers rebuild the face or react, so their saturation is unsure, and a real face may go on reacting.", "rev-vdW-DF2": 698.0, "r²SCAN+rVV10": 723.0, "optB88-vdW": 698.0}, {"member": "Mo(C6H6)2", "note": "No temperature can be given in RPBE. With shared crowding, 673 K. On a nitride the model has only some of the states through which a real cycle may run, and the metal has to lose its halogens and organic ligands before it joins the film. That can decide the outcome, so a lack of growth may be false. The precursor's carbon has no sink in the model's main runs, so any that stays shuts the face, and limits the growth by assumption. A lack of deposition by the precursor alone, or a window's upper end, is therefore no sign that it's stable. In the other limit, if its carbon can also become graphite with no barrier, which may be too easy, the precursor alone first goes on depositing at 350 °C in rev-vdW-DF2. Only bare C atoms and chains become graphite, so any other fragments can jam the face, and delay that by over 100 K. Near or below the simulated amounts of C*, DFT's layers rebuild the face or react, so their saturation is unsure, and a real face may go on reacting.", "rev-vdW-DF2": 623.0, "r²SCAN+rVV10": 698.0, "optB88-vdW": 623.0}, {"member": "Mo(CO)6", "note": "With shared crowding, 473 K. On a nitride the model has only some of the states through which a real cycle may run, and the metal has to lose its halogens and organic ligands before it joins the film. That can decide the outcome, so a lack of growth may be false. Any metal from the precursor by itself grows at this compound face's rates, though it would soon cover the face, so such growth may be false. The precursor's carbon has no sink in the model's main runs, so any that stays shuts the face, and limits the growth by assumption. A lack of deposition by the precursor alone, or a window's upper end, is therefore no sign that it's stable. In the other limit, if its carbon can also become graphite with no barrier, which may be too easy, the precursor alone first goes on depositing at 225 °C in rev-vdW-DF2. Only bare C atoms and chains become graphite, so any other fragments can jam the face, and delay that by over 100 K.", "rev-vdW-DF2": 498.0, "r²SCAN+rVV10": 523.0, "optB88-vdW": 448.0, "RPBE": 423.0}, {"member": "Mo(N(CH3)2)4", "note": "No temperature can be given in RPBE. With shared crowding, 448 K. On a nitride the model has only some of the states through which a real cycle may run, and the metal has to lose its halogens and organic ligands before it joins the film. That can decide the outcome, so a lack of growth may be false. The precursor's carbon has no sink in the model's main runs, so any that stays shuts the face, and limits the growth by assumption. A lack of deposition by the precursor alone, or a window's upper end, is therefore no sign that it's stable. In the other limit, if its carbon can also become graphite with no barrier, which may be too easy, the precursor alone first goes on depositing at 300 °C in rev-vdW-DF2. Only bare C atoms and chains become graphite, so any other fragments can jam the face, and delay that by over 100 K. Near or below the simulated amounts of C* and N*, DFT's layers rebuild the face or react, so their saturation is unsure, and a real face may go on reacting.", "rev-vdW-DF2": 573.0, "r²SCAN+rVV10": 548.0, "optB88-vdW": 548.0}, {"member": "MoH2Cp2", "note": "On a nitride the model has only some of the states through which a real cycle may run, and the metal has to lose its halogens and organic ligands before it joins the film. That can decide the outcome, so a lack of growth may be false. As the precursor lands, a ligand already lets go of much of its hold on the metal, so its binding includes that, and its first barriers aren't those of the whole molecule. Whether a search finds such a form is partly chance, and can make similar precursors' binding differ by over 2 eV. The precursor's carbon has no sink in the model's main runs, so any that stays shuts the face, and limits the growth by assumption. A lack of deposition by the precursor alone, or a window's upper end, is therefore no sign that it's stable. In the other limit, if its carbon can also become graphite with no barrier, which may be too easy, the precursor alone first goes on depositing at 300 °C in rev-vdW-DF2. Only bare C atoms and chains become graphite, so any other fragments can jam the face, and delay that by over 100 K.", "rev-vdW-DF2": 573.0, "r²SCAN+rVV10": 573.0, "optB88-vdW": 573.0, "RPBE": 548.0}], "agreement": {"margin": 25.0, "all methods but RPBE": {"on_each_member's_sign": {"agree": 5, "disagree": 0}, "on_each_pair's_order": {"agree": 7, "disagree": 0, "too_close_to_tell": 3}}, "all methods": {"on_each_member's_sign": {"agree": 5, "disagree": 0}, "on_each_pair's_order": {"agree": 7, "disagree": 0, "too_close_to_tell": 3}}, "r²SCAN+rVV10 against rev-vdW-DF2": {"on_each_member's_sign": {"agree": 5, "disagree": 0}, "on_each_pair's_order": {"agree": 7, "disagree": 0, "too_close_to_tell": 3}, "mean_difference": 20.0, "mean_absolute_difference_as_percent_of_the_mean_size": 5.1, "mean_absolute_difference_in_changes_between_members_as_percent_of_their_mean_size": 50.0}, "optB88-vdW against rev-vdW-DF2": {"on_each_member's_sign": {"agree": 5, "disagree": 0}, "on_each_pair's_order": {"agree": 9, "disagree": 0, "too_close_to_tell": 1}, "mean_difference": -15.0, "mean_absolute_difference_as_percent_of_the_mean_size": 2.5, "mean_absolute_difference_in_changes_between_members_as_percent_of_their_mean_size": 27.8}, "RPBE against rev-vdW-DF2": {"on_each_member's_sign": {"agree": 2, "disagree": 0}, "on_each_pair's_order": {"agree": 1, "disagree": 0}, "mean_difference": -50.0, "mean_absolute_difference_as_percent_of_the_mean_size": 9.3, "mean_absolute_difference_in_changes_between_members_as_percent_of_their_mean_size": 66.7}}}, {"quantity": "the width of the film's window of self-limited growth up to 400 °C, in K (25 for each temperature in it)", "methods_and_checks": ["Our own mean-field simulations of thermal ALD on one face of the film, every 25 °C from 50 to 650 °C, with rate constants from plane-wave DFT: rev-vdW-DF2's structures and vibrations, and each functional's single points. Doses are 10 Pa of the precursor for 2 s and 100 Pa of each co-reactant for 10 s. optB88-vdW is close kin to rev-vdW-DF2, and RPBE has no dispersion, which can give a molecule a false barrier to landing. The model has only the film's own surface and buries free carbon only where a quantity says so, so it can miss the decomposition that ends a real window. It assumes that by-products never return, so that an uphill cycle can run, that a dose of Si or B limits itself, and that just one layer of a compound film can react in a cycle, and mixes freely. It also assumes that H and a co-reactant's own species don't crowd the precursor's, though in DFT's layers they do. Many windows rest on that, so a note gives rev-vdW-DF2's value with shared crowding where it differs. Each cycle has its own list of steps, whose choice can change a carbon-bearing precursor's growth hundreds of times, and decide whether there is any. A full layer can jam, since a step's products need their whole size in it, which can give a false lack of growth. Growth can be very sensitive to those sizes: making one residue 7% smaller cut one cycle's a hundredfold, and giving fragments that differ only in H their own sizes, in place of one, moved some onsets by over 200 K, in several functionals alike. Growth counts as the film's where it's near its composition, the precursor doesn't go on depositing with its residues, and no one foreign solid stays favoured, with over one atom a nm² of its foreign elements on the face, through all the doses (in unlimited growth, the precursor's) of the last cycle, or of most of the last ones where they swing. One usually is after some dose, so a real film may be impure. Growth doesn't count as self-limited where a longer dose of the precursor, or of a co-reactant with Al or Zn, was found to raise the deposit steeply, to several layers. All four functionals put every checked deposition from a halide, a carbonyl or RuO4 too far uphill, by about half of its enthalpy's mean size, so a lack of growth, or etching, may be false even where they agree. This model missed our pass mark against published processes (70% of each outcome right, and temperatures within 50 K, better than guessing their median and 75% in order). So did an earlier version, whose cases guided its changes. It ran at its own doses, on flat faces, and is fitted to no case, but wasn't built blind to any. Growth counted, self-limited or not, at any temperature that the paper tried, unless one foreign solid stayed favoured. The figures are rev-vdW-DF2's. Its new cases are too few for a pass. Of 6 processes that grew the metal, it grew it in 3, but all of those are just old cases with one more dose. In 6 that grew an oxide or a nitride, it grew no metal, but nothing else either. For 7 precursors, its temperatures of decomposition were a mean 219 K from the published ones (42% of the absolute temperature; +162 K with its sign), or 120 K (23%; +40 K) if their carbon can become graphite, against 85 K for guessing their median. Many of the published ones are only upper bounds, and one is disputed. On the old cases, which are no test of the changes, it grew the metal in 19 of the 24 that did (RPBE in 4, and rev-vdW-DF2 in 2 if every adsorbate crowds every other), and wrongly in 3 of the 11 that didn't. It was off by 78 K (16%; +58 K) in 18 lowest reported temperatures of growth, against 47 K for guessing, and by 267 K (50%; +255 K) in 8 of decomposition, or 126 K (24%; +37 K) with graphite, against 86 K. Temperatures outside 50 to 650 °C count as those ends, and without graphite 9 of the 15 precursors didn't decompose below 650 °C. Most of the processes that grew the metal burn the ligands of Ru, Rh or Ir, and none confirms the model's growth from a chloride, or of a silicide or an aluminide. The model also missed our pass mark on published processes for Co, Cu, Ni, Pt, W and four nitrides, with no silicide or aluminide among them. They were listed beforehand, but the model was then changed after runs on closely related cycles, and a few weren't calculated. In rev-vdW-DF2 it grew the metal in 13 of 15 that did (7 if every adsorbate crowds every other, and 4 in RPBE), though two of those were only a Cu precursor's own decomposition. The count stayed at 13 until more of nitrogen's steps were added, which made it 14, but that came after these results had been seen, so the gain is no test. It grew the metal in just 2 of 12 more that had been set aside as poorer tests. It grew a conducting nitride in 2 of 10 that did, and only from 450 °C. Of 28 that gave an oxide, another nitride or nothing, it wrongly grew the conductor in 11 (4 with that crowding), and nothing in 14. With O₂ or O₃ as the only co-reactant, all 12 processes of Co, Cu, Ni and W really gave oxides, but it gave the metal in 7. It was off by a mean 122 K (23% of the absolute temperature; +89 K with its sign) in 11 lowest reported temperatures of growth, most of all on the nitrides, against 79 K for guessing their median. In 11 temperatures of decomposition, many only bounds and none on Cu or Ni, it was off by 264 K (51%; +264 K), or 135 K (26%; +84 K) with graphite, against 66 K. Those figures count as 650 °C the 2 that didn't grow below that, and the 7 that didn't decompose (1 with graphite)."], "members": [{"member": "Mo((CH3)3CN)2(N(CH3)2)2", "note": "On a nitride the model has only some of the states through which a real cycle may run, and the metal has to lose its halogens and organic ligands before it joins the film. That can decide the outcome, so a lack of growth may be false. In rev-vdW-DF2 a deposit of another composition grows at 400 to 650 °C, which doesn't count as the film. At 400 °C the solids gain 1.0 N for each Mo. The precursor's carbon has no sink in the model's main runs, so any that stays shuts the face, and limits the growth by assumption. A lack of deposition by the precursor alone, or a window's upper end, is therefore no sign that it's stable. In the other limit, if its carbon can also become graphite with no barrier, which may be too easy, the precursor alone first goes on depositing at 425 °C in rev-vdW-DF2. Only bare C atoms and chains become graphite, so any other fragments can jam the face, and delay that by over 100 K. Near or below the simulated amounts of C* and N*, DFT's layers rebuild the face or react, so their saturation is unsure, and a real face may go on reacting.", "rev-vdW-DF2": 0.0, "r²SCAN+rVV10": 0.0, "optB88-vdW": 0.0, "RPBE": 0.0}, {"member": "Mo(C6H6)2", "note": "On a nitride the model has only some of the states through which a real cycle may run, and the metal has to lose its halogens and organic ligands before it joins the film. That can decide the outcome, so a lack of growth may be false. In rev-vdW-DF2 a deposit of another composition grows at 575 to 650 °C, which doesn't count as the film. At 575 °C the solids gain 0.99 N for each Mo. The precursor's carbon has no sink in the model's main runs, so any that stays shuts the face, and limits the growth by assumption. A lack of deposition by the precursor alone, or a window's upper end, is therefore no sign that it's stable. In the other limit, if its carbon can also become graphite with no barrier, which may be too easy, the precursor alone first goes on depositing at 350 °C in rev-vdW-DF2. Only bare C atoms and chains become graphite, so any other fragments can jam the face, and delay that by over 100 K. Near or below the simulated amounts of C* and N*, DFT's layers rebuild the face or react, so their saturation is unsure, and a real face may go on reacting.", "rev-vdW-DF2": 0.0, "r²SCAN+rVV10": 0.0, "optB88-vdW": 0.0, "RPBE": 0.0}, {"member": "Mo(CO)6", "note": "On a nitride the model has only some of the states through which a real cycle may run, and the metal has to lose its halogens and organic ligands before it joins the film. That can decide the outcome, so a lack of growth may be false. In rev-vdW-DF2 a deposit of another composition grows at 200 to 650 °C, which doesn't count as the film. At 200 °C the solids gain 1.0 N for each Mo. Any metal from the precursor by itself grows at this compound face's rates, though it would soon cover the face, so such growth may be false. The precursor's carbon has no sink in the model's main runs, so any that stays shuts the face, and limits the growth by assumption. A lack of deposition by the precursor alone, or a window's upper end, is therefore no sign that it's stable. In the other limit, if its carbon can also become graphite with no barrier, which may be too easy, the precursor alone first goes on depositing at 225 °C in rev-vdW-DF2. Only bare C atoms and chains become graphite, so any other fragments can jam the face, and delay that by over 100 K. In rev-vdW-DF2 at 50 and 250 to 400 °C a dose converts or removes nearly all of the main solid in the one layer within reach, so with a deeper reach it might go on. Near or below the simulated amounts of N*, DFT's layers rebuild the face or react, so their saturation is unsure, and a real face may go on reacting.", "rev-vdW-DF2": 0.0, "r²SCAN+rVV10": 0.0, "optB88-vdW": 0.0, "RPBE": 0.0}, {"member": "Mo(N(CH3)2)4", "note": "On a nitride the model has only some of the states through which a real cycle may run, and the metal has to lose its halogens and organic ligands before it joins the film. That can decide the outcome, so a lack of growth may be false. In rev-vdW-DF2 a deposit of another composition grows at 175 to 650 °C, which doesn't count as the film. At 175 °C the solids gain 1.0 N for each Mo. The precursor's carbon has no sink in the model's main runs, so any that stays shuts the face, and limits the growth by assumption. A lack of deposition by the precursor alone, or a window's upper end, is therefore no sign that it's stable. In the other limit, if its carbon can also become graphite with no barrier, which may be too easy, the precursor alone first goes on depositing at 300 °C in rev-vdW-DF2. Only bare C atoms and chains become graphite, so any other fragments can jam the face, and delay that by over 100 K. Near or below the simulated amounts of C* and N*, DFT's layers rebuild the face or react, so their saturation is unsure, and a real face may go on reacting.", "rev-vdW-DF2": 0.0, "r²SCAN+rVV10": 0.0, "optB88-vdW": 0.0, "RPBE": 0.0}, {"member": "Mo(PF3)6", "note": "On a nitride the model has only some of the states through which a real cycle may run, and the metal has to lose its halogens and organic ligands before it joins the film. That can decide the outcome, so a lack of growth may be false. Near or below the simulated amounts of N*, DFT's layers rebuild the face or react, so their saturation is unsure, and a real face may go on reacting.", "rev-vdW-DF2": 0.0, "r²SCAN+rVV10": 0.0, "optB88-vdW": 0.0, "RPBE": 0.0}, {"member": "MoBr4", "note": "On a nitride the model has only some of the states through which a real cycle may run, and the metal has to lose its halogens and organic ligands before it joins the film. That can decide the outcome, so a lack of growth may be false. In rev-vdW-DF2 a deposit of another composition grows at 325 to 650 °C, which doesn't count as the film. At 325 °C the solids gain 1.0 N for each Mo. Any metal from the precursor by itself grows at this compound face's rates, though it would soon cover the face, so such growth may be false. Growth counts as self-limited at 600 to 625 °C in r²SCAN+rVV10, though it's unlimited at a lower temperature. Only thresholds tell the two apart, so it may still rise in step with the dose. Near or below the simulated amounts of N*, DFT's layers rebuild the face or react, so their saturation is unsure, and a real face may go on reacting.", "rev-vdW-DF2": 0.0, "r²SCAN+rVV10": 0.0, "optB88-vdW": 0.0, "RPBE": 0.0}, {"member": "MoCl4", "note": "On a nitride the model has only some of the states through which a real cycle may run, and the metal has to lose its halogens and organic ligands before it joins the film. That can decide the outcome, so a lack of growth may be false. In rev-vdW-DF2 a deposit of another composition grows at 400 to 625 °C, which doesn't count as the film. At 400 °C the solids gain 1.0 N for each Mo. MoCl3 leaves as fast as its vapour pressure in the model allows at 350 to 375 °C in r²SCAN+rVV10. That rate is an upper bound, and the pressure can be several powers of ten off, so any etching, onset or end of growth there is unsure. Near or below the simulated amounts of N*, DFT's layers rebuild the face or react, so their saturation is unsure, and a real face may go on reacting.", "rev-vdW-DF2": 0.0, "r²SCAN+rVV10": 0.0, "optB88-vdW": 0.0, "RPBE": 0.0}, {"member": "MoCl5", "note": "On a nitride the model has only some of the states through which a real cycle may run, and the metal has to lose its halogens and organic ligands before it joins the film. That can decide the outcome, so a lack of growth may be false. In rev-vdW-DF2 a deposit of another composition grows at 550 and 600 to 650 °C, which doesn't count as the film. At 550 °C the solids gain 1.0 N for each Mo. Near or below the simulated amounts of N*, DFT's layers rebuild the face or react, so their saturation is unsure, and a real face may go on reacting.", "rev-vdW-DF2": 0.0, "r²SCAN+rVV10": 0.0, "optB88-vdW": 0.0, "RPBE": 0.0}, {"member": "MoF5", "note": "On a nitride the model has only some of the states through which a real cycle may run, and the metal has to lose its halogens and organic ligands before it joins the film. That can decide the outcome, so a lack of growth may be false. In rev-vdW-DF2 a deposit of another composition grows at 350 to 650 °C, which doesn't count as the film. At 350 °C the solids gain 1.0 N for each Mo. Any metal from the precursor by itself grows at this compound face's rates, though it would soon cover the face, so such growth may be false. MoF4 leaves as fast as its vapour pressure in the model allows at 225 to 300 °C in r²SCAN+rVV10; 200 to 250 °C in optB88-vdW. That rate is an upper bound, and the pressure can be several powers of ten off, so any etching, onset or end of growth there is unsure. Near or below the simulated amounts of N*, DFT's layers rebuild the face or react, so their saturation is unsure, and a real face may go on reacting.", "rev-vdW-DF2": 0.0, "r²SCAN+rVV10": 0.0, "optB88-vdW": 0.0, "RPBE": 0.0}, {"member": "MoF6", "note": "On a nitride the model has only some of the states through which a real cycle may run, and the metal has to lose its halogens and organic ligands before it joins the film. That can decide the outcome, so a lack of growth may be false. In rev-vdW-DF2 a deposit of another composition grows at 625 to 650 °C, which doesn't count as the film. At 625 °C the solids gain 0.94 N for each Mo. Near or below the simulated amounts of N*, DFT's layers rebuild the face or react, so their saturation is unsure, and a real face may go on reacting.", "rev-vdW-DF2": 0.0, "r²SCAN+rVV10": 0.0, "optB88-vdW": 0.0, "RPBE": 0.0}, {"member": "MoH2Cp2", "note": "On a nitride the model has only some of the states through which a real cycle may run, and the metal has to lose its halogens and organic ligands before it joins the film. That can decide the outcome, so a lack of growth may be false. In rev-vdW-DF2 a deposit of another composition grows at 350 to 650 °C, which doesn't count as the film. At 350 °C the solids gain 1.0 N for each Mo. As the precursor lands, a ligand already lets go of much of its hold on the metal, so its binding includes that, and its first barriers aren't those of the whole molecule. Whether a search finds such a form is partly chance, and can make similar precursors' binding differ by over 2 eV. The precursor's carbon has no sink in the model's main runs, so any that stays shuts the face, and limits the growth by assumption. A lack of deposition by the precursor alone, or a window's upper end, is therefore no sign that it's stable. In the other limit, if its carbon can also become graphite with no barrier, which may be too easy, the precursor alone first goes on depositing at 300 °C in rev-vdW-DF2. Only bare C atoms and chains become graphite, so any other fragments can jam the face, and delay that by over 100 K. Near or below the simulated amounts of N*, DFT's layers rebuild the face or react, so their saturation is unsure, and a real face may go on reacting.", "rev-vdW-DF2": 0.0, "r²SCAN+rVV10": 0.0, "optB88-vdW": 0.0, "RPBE": 0.0}, {"member": "MoI4", "note": "On a nitride the model has only some of the states through which a real cycle may run, and the metal has to lose its halogens and organic ligands before it joins the film. That can decide the outcome, so a lack of growth may be false. In rev-vdW-DF2 a deposit of another composition grows at 250 to 650 °C, which doesn't count as the film. At 250 °C the solids gain 1.0 N for each Mo. Any metal from the precursor by itself grows at this compound face's rates, though it would soon cover the face, so such growth may be false. MoI3 leaves as fast as its vapour pressure in the model allows at 400 to 450 °C in rev-vdW-DF2; 425 to 550 °C in r²SCAN+rVV10; 425 to 475 °C in optB88-vdW. That rate is an upper bound, and the pressure can be several powers of ten off, so any etching, onset or end of growth there is unsure. In rev-vdW-DF2 MoI4's dose is over 10,000 times its vapour pressure at 50 to 75 °C, so it would probably just condense there. The model doesn't let it, so any growth there may be false. In rev-vdW-DF2 at 350 to 400 °C a dose converts or removes nearly all of the main solid in the one layer within reach, so with a deeper reach it might go on. Near or below the simulated amounts of N*, DFT's layers rebuild the face or react, so their saturation is unsure, and a real face may go on reacting.", "rev-vdW-DF2": 0.0, "r²SCAN+rVV10": 0.0, "optB88-vdW": 0.0, "RPBE": 0.0}, {"member": "MoO2Br2", "note": "On a nitride the model has only some of the states through which a real cycle may run, and the metal has to lose its halogens and organic ligands before it joins the film. That can decide the outcome, so a lack of growth may be false. In rev-vdW-DF2 a deposit of another composition grows at 350 to 650 °C, which doesn't count as the film. At 350 °C the solids gain 1.0 N for each Mo. MoO2Br or MoOBr2 leaves as fast as its vapour pressure in the model allows at 475 °C in rev-vdW-DF2; 375 and 500 to 550 °C in r²SCAN+rVV10; 500 to 525 °C in optB88-vdW. That rate is an upper bound, and the pressure can be several powers of ten off, so any etching, onset or end of growth there is unsure. At 275 and 400 °C in rev-vdW-DF2; 375 to 400 °C in optB88-vdW the cycles don't settle, but swing, and their mean is given. Such swings need the model's uniform layer, and may not be real. Near or below the simulated amounts of N*, DFT's layers rebuild the face or react, so their saturation is unsure, and a real face may go on reacting.", "rev-vdW-DF2": 0.0, "r²SCAN+rVV10": 0.0, "optB88-vdW": 0.0, "RPBE": 0.0}, {"member": "MoO2Cl2", "note": "On a nitride the model has only some of the states through which a real cycle may run, and the metal has to lose its halogens and organic ligands before it joins the film. That can decide the outcome, so a lack of growth may be false. In rev-vdW-DF2 a deposit of another composition grows at 350 to 650 °C, which doesn't count as the film. At 350 °C the solids gain 1.0 N for each Mo. MoO2Cl or MoOCl2 leaves as fast as its vapour pressure in the model allows at 450 °C in rev-vdW-DF2; 350 and 500 to 525 °C in r²SCAN+rVV10; 350 and 475 to 525 °C in optB88-vdW. That rate is an upper bound, and the pressure can be several powers of ten off, so any etching, onset or end of growth there is unsure. At 375 to 400 °C in rev-vdW-DF2; 400 °C in r²SCAN+rVV10; 375 °C in optB88-vdW the cycles don't settle, but swing, and their mean is given. Such swings need the model's uniform layer, and may not be real. Near or below the simulated amounts of N*, DFT's layers rebuild the face or react, so their saturation is unsure, and a real face may go on reacting.", "rev-vdW-DF2": 0.0, "r²SCAN+rVV10": 0.0, "optB88-vdW": 0.0, "RPBE": 0.0}, {"member": "MoOCl4", "note": "On a nitride the model has only some of the states through which a real cycle may run, and the metal has to lose its halogens and organic ligands before it joins the film. That can decide the outcome, so a lack of growth may be false. Near or below the simulated amounts of N*, DFT's layers rebuild the face or react, so their saturation is unsure, and a real face may go on reacting.", "rev-vdW-DF2": 0.0, "r²SCAN+rVV10": 0.0, "optB88-vdW": 0.0, "RPBE": 0.0}], "agreement": {"margin": 25.0, "all methods but RPBE": {"on_each_member's_sign": {"agree": 0, "disagree": 0, "too_close_to_tell": 15}, "on_each_pair's_order": {"agree": 0, "disagree": 0, "too_close_to_tell": 105}}, "all methods": {"on_each_member's_sign": {"agree": 0, "disagree": 0, "too_close_to_tell": 15}, "on_each_pair's_order": {"agree": 0, "disagree": 0, "too_close_to_tell": 105}}, "r²SCAN+rVV10 against rev-vdW-DF2": {"on_each_member's_sign": {"agree": 0, "disagree": 0, "too_close_to_tell": 15}, "on_each_pair's_order": {"agree": 0, "disagree": 0, "too_close_to_tell": 105}, "mean_difference": 0.0, "mean_absolute_difference_as_percent_of_the_mean_size": null, "mean_absolute_difference_in_changes_between_members_as_percent_of_their_mean_size": null}, "optB88-vdW against rev-vdW-DF2": {"on_each_member's_sign": {"agree": 0, "disagree": 0, "too_close_to_tell": 15}, "on_each_pair's_order": {"agree": 0, "disagree": 0, "too_close_to_tell": 105}, "mean_difference": 0.0, "mean_absolute_difference_as_percent_of_the_mean_size": null, "mean_absolute_difference_in_changes_between_members_as_percent_of_their_mean_size": null}, "RPBE against rev-vdW-DF2": {"on_each_member's_sign": {"agree": 0, "disagree": 0, "too_close_to_tell": 15}, "on_each_pair's_order": {"agree": 0, "disagree": 0, "too_close_to_tell": 105}, "mean_difference": 0.0, "mean_absolute_difference_as_percent_of_the_mean_size": null, "mean_absolute_difference_in_changes_between_members_as_percent_of_their_mean_size": null}}}]}